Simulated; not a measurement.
{"capacitor": "A film of wurtzite Al₀.₆₇Sc₀.₃₃N (0001), 8 cation planes thick, at the polar bulk's lattice, between Ti-ended TiN(111) electrodes, polarised upwards, with one added H atom in the layer of cation plane 5", "model": "It's a periodic stack at 0 K, which starts as one domain with abrupt, coherent interfaces, though the search may move their outermost anions. One slab of the electrode joins the film's top to the next image's bottom, which shorts the capacitor. The cell's area is 55.3 Å², each plane has 6 of the film's cations, and the electrodes are strained onto it. The alloy is one ordered arrangement, with the same composition in every layer, and its rarer cations in zigzag chains of neighbours across the film, so its gap can differ from a random alloy's. Unless a change is named, the film starts stoichiometric, in whole bilayers. Polarisation is counted from the flat, layered form's, so it points to the metal-polar face.", "method": "Plane-wave PAW DFT in VASP 6.6.1 at 520 eV, with 3 irreducible k-points, Gaussian smearing of 0.15 eV and no spin. For each face the learned potential PET-MAD proposed structures, from a basin-hopping search of the registry and the outermost atoms' places, at one orientation of the electrode. Where it found several low ones, they were ranked by three DFT steps each, in a film of 6 cation planes whose middle was held as in the bulk. The whole stack's atoms and its third cell vector were then relaxed in r²SCAN+rVV10, with PET-MAD proposing the steps. Every other method is a single point on that structure. In that relaxed stack PET-MAD tried 24 places for the atom. After three DFT steps its best starts had 0.00 eV and 0.24 eV over the one that was relaxed in r²SCAN+rVV10, as a neutral cell. The defect repeats every 55 Å² (1.8×10¹⁴ cm⁻²), with its nearest image 5.6 Å away. A defect can trade electrons with the electrodes, and a charged one is then a sheet of charge, which can cost more than a dilute one would. The H comes from H₂ at 0 K, with no zero-point energy or correction of the molecule's binding. Where atoms took each other's sites, the defect is given where it ended. The bands' shifts are those of the electrostatic potential at the cations. A barrier is the distance from the Fermi level to the film's band edge, extrapolated to its outermost cations along the straight line of the electrostatic potential at its middle's atoms, whose slope is the field. In a polar (001) fluorite that line is fitted with a tail from each face, which falls to 31% a plane, so its field is the one that the middle would have without the faces' distortions. r²SCAN+rVV10's edges are those of a crystal that repeats the film's middle, on a Γ-centred mesh and without spin–orbit coupling. A layer's offset is null where it lacks a fifth or more of the bulk's anions.", "known_errors": "These energies have no measured values to be checked against. Faces of nearly the same energy can have very different barriers, and the search can miss a lower one. Between HfO₂, Hf₀.₅Zr₀.₅O₂ and ZrO₂ on one electrode, beyond the usual shift between those films, 30% of the barriers differed by over 0.25 eV (14% of their mean), and the worst by 2.5 eV, which can reverse the change on switching. So such a difference may come from the face that was found, and not from the film or electrode.", "numerical_checks": "The relaxation took 5 DFT points, and left a largest force of 0.021 eV/Å. A single point with spin ended with no moment over 0.05 µB.", "doubts": ["The electrode is strained by up to 5.6%."], "the_film's_bulk": {"lattice": "stress-free", "atoms_in_its_cell": 12, "that_cell's_r²SCAN+rVV10_edges_A": [5.636, 5.657, 4.96], "angles_deg": [90.0, 90.0, 119.9], "gaps_eV": {"r²SCAN+rVV10": 3.28, "PBEsol": 2.8, "LDA": 2.75, "RPBE": 2.94, "TASK": 3.93, "HSE06": 4.2}, "the_polar_phase's_r²SCAN+rVV10_polarisation_across_the_film_uC_per_cm2": 106.3, "its_PBEsol_optical_permittivity": 5.7}, "the_electrodes": {"crystal": "rock-salt TiN", "face": "Ti-ended TiN(111)", "r²SCAN+rVV10_bulk_a_b_c_A": [4.222, 4.222, 4.222], "principal_strains_to_fit_the_film_percent": [-5.1, -5.6], "atomic_planes": 7, "atoms_in_its_first_plane": {"Ti": 8}}, "energy_to_make_it_eV": {"r²SCAN+rVV10": 1.37, "PBEsol": 1.13, "LDA": 1.01, "RPBE": 1.41, "the_methods_agree_in_sign": "yes", "PBEsol_on_a_finer_k-mesh": 1.13}, "without_the_defect": {"outcome": "It stays polar, with 106% of the bulk's polarisation across its middle.", "r²SCAN+rVV10_barriers_at_the_bottom_and_top_eV": {"for_electrons": [0.73, 1.78], "for_holes": [2.67, 1.62]}, "r²SCAN+rVV10_upward_field_MV_per_cm": 6.0}, "r²SCAN+rVV10_surroundings": {"the_moved_or_added_atom": {"height_above_the_bottom_cation_plane_A": 8.92, "its_nearest_atoms_A": "N 1.03; Al 2.09; Al 2.09; Sc 2.19; N 2.37; N 2.37; N 2.74; N 2.74", "Bader_charge_e": 0.34}, "electrons_that_the_electrode's_own_atoms_gain_at_the_bottom_and_top_by_Bader": [0.19, -0.04], "cation_planes_from_the_bottom": {"height_A": [0.0, 2.44, 4.92, 7.38, 9.96, 12.49, 15.01, 17.54], "cations'_offset_above_their_layer's_anions_A": [0.59, 0.48, 0.47, 0.48, 0.57, 0.59, 0.58, 0.61], "that_offset_in_the_bulk_A": [0.5, 0.5, 0.5, 0.5, 0.5, 0.5, 0.5, 0.5], "states_at_the_Fermi_level_per_eV_and_cation": [0.047, 0.0096, 0.0013, 0.00039, 0.00021, 0.00083, 0.0049, 0.016], "cations'_mean_Bader_charge_e": [2.14, 2.23, 2.23, 2.23, 2.23, 2.22, 2.22, 1.7], "that_offset_without_the_defect_A": [0.63, 0.53, 0.53, 0.54, 0.54, 0.54, 0.53, 0.56], "the_defect's_shift_of_the_bands_against_the_Fermi_level_eV": [-0.08, -0.32, -0.49, -0.66, -0.94, -0.61, -0.37, -0.18]}}, "r²SCAN+rVV10_structure": {"formula": "Sc16N72Al32Ti32H1", "cell_A": [[5.636, 0.0, 0.0], [0.0, 9.81, 0.0], [0.237, -4.886, 30.054]], "only_these_atoms_are_printed": "those within 4.5 Å of the defect", "atoms_x_y_z_A": "N 2.05 0.01 4.63; Al 2.85 1.71 4.98; Al 2.85 8.11 4.98; N 2.93 1.80 6.86; N 2.93 8.02 6.86; N 5.48 0.01 6.98; Sc 1.91 0.00 7.10; Al 4.71 1.68 7.45; Al 4.71 8.14 7.45; Al 1.89 3.24 7.47; Al 1.89 6.58 7.47; H 3.12 0.01 8.92; N 1.83 3.13 9.35; N 4.66 1.75 9.35; N 1.83 6.69 9.35; N 4.66 8.07 9.35; N 2.21 0.00 9.41; Sc 0.06 0.00 9.87; Al 0.05 3.24 9.98; Al 0.05 6.58 9.98; Al 2.91 1.77 10.02; Al 2.91 8.05 10.02; N 2.95 1.77 11.86; N 2.95 8.05 11.87; N 5.58 0.01 11.97; Al 4.75 1.68 12.49; Al 4.75 8.14 12.49; Sc 2.01 0.01 12.52"}, "run_times": ["r²SCAN+rVV10 relaxation of the film's bulk crystal in VASP (12 atoms): 1,844 s on 32 vCPUs (AMD EPYC).", "r²SCAN+rVV10, PBEsol, LDA, RPBE, TASK band edges of the film's bulk crystal in VASP (12 atoms): 82 s on 32 vCPUs (Intel Xeon).", "HSE06 band edges of the film's bulk crystal in VASP (12 atoms): 927 s on 32 vCPUs (AMD EPYC).", "r²SCAN+rVV10 Berry phases and PBEsol optical permittivity of the film's bulk crystal in VASP (12 atoms): 672 s on 32 vCPUs (AMD EPYC).", "r²SCAN+rVV10 relaxation of an electrode's bulk crystal in VASP (8 atoms): 752 s on 16 vCPUs (AMD EPYC).", "r²SCAN+rVV10 relaxation and single points of a molecule in VASP (2 atoms): 117 s on 16 vCPUs (AMD EPYC).", "search for an interface's structure with the learned potential PET-MAD, 2 runs (104 atoms): 495 to 572 s each on 32 vCPUs (AMD EPYC, Intel Xeon).", "first relaxation of a capacitor with the learned potential PET-MAD, 5 runs (128 to 152 atoms): 16 to 29 s each on 8 vCPUs (AMD EPYC).", "r²SCAN+rVV10 relaxation of a capacitor in VASP, with steps from PET-MAD, 8 runs (128 to 153 atoms): 1,398 to 3,572 s each on 32 vCPUs (AMD EPYC, Intel Xeon).", "search for a defect's site with the learned potential PET-MAD (152 atoms): 115 s on 32 vCPUs (Intel Xeon).", "r²SCAN+rVV10 single point of a capacitor in VASP, with Bader charges by critic2, 2 runs (152 to 153 atoms): 923 to 1,287 s each on 32 vCPUs (Intel Xeon).", "PBEsol, LDA, RPBE single points of a capacitor in VASP, 2 runs (152 to 153 atoms): 909 to 1,394 s each on 32 vCPUs (Intel Xeon).", "PBEsol single point of a capacitor in VASP, 2 runs (152 to 153 atoms): 941 to 1,320 s each on 32 vCPUs (AMD EPYC, Intel Xeon).", "r²SCAN+rVV10 single point of a capacitor with spin in VASP, 2 runs (152 to 153 atoms): 1,788 to 2,664 s each on 32 vCPUs (AMD EPYC, Intel Xeon).", "TASK single point of a capacitor in VASP (152 atoms): 976 s on 32 vCPUs (AMD EPYC).", "r²SCAN+rVV10 band edges and Berry phase of a crystal that repeats the film's middle in VASP (12 atoms): 92 s on 32 vCPUs (AMD EPYC)."]}